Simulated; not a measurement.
{"formula": "SrB2Se6", "space_group": "Cmce", "property": "Bader charges", "method": {"name": "r²SCAN+rVV10, with Bader's analysis of the density", "program": "our DFT code", "known_error": "In our tests on over 100 crystals, our DFT code's and VASP's mean charges of an element differed by 0.01 e in the median, and by about 0.3 e at most, in perchlorates, where our DFT code's match a calculation with all the electrons."}, "notes": ["Sites are numbered by element in the order of the structure's list, and are given only where an element's atoms differ by 0.05 e or more.", "A Bader charge is not an oxidation state: in a salt it's usually smaller, and in an alloy it also counts how the atoms share the space.", "Our own script averages the atoms' charges, and gives any maximum of the density on a bond between two like atoms of a non-metal or metalloid to those atoms.", "The remaining notes are on the crystal's structure and ground state.", "The gap in r²SCAN+rVV10 is typically 20 to 30% too narrow, by our tests."], "caution": "The crystal's structure or ground state is in some doubt; see the notes after the results.", "structure": {"cell": {"a": 12.615, "b": 6.89, "c": 10.098}, "sites": [["Sr", "4a", 0, 0, 0], ["B", "8d", 0.3933, 0, 0], ["Se", "8f", 0, 0.0897, 0.3537], ["Se", "16g", 0.1915, 0.2122, 0.5893]], "relaxed_in": "r²SCAN+rVV10", "starting_structure": "a guess, made by putting other elements into another crystal's structure, and relaxing or resizing it with learned potentials"}, "values": {"mean_charges_e": {"Sr": 1.57, "B": 0.87, "Se": -0.55}, "charges_of_unlike_sites_e": {"Se1": -0.77, "Se2": -0.44}, "mean_basin_volumes_Å3": {"Sr": 20.9, "B": 6.4, "Se": 31.0}}, "ground_state": {"method": "r²SCAN+rVV10", "program": "our DFT code", "energy_above_hull_meV_per_atom": 21, "magnetic_order": "none"}, "notes_on_the_results": {"notes": ["The remaining notes are on the crystal's structure and ground state.", "The crystal's strongest bonds, judged by their lengths, formed layers before its relaxation, and now form a three-dimensional network."]}, "run_times": {"this_property": ["Our DFT code, r²SCAN+rVV10 single point with Bader charges (18 atoms, 108 k-points): 18 s on 16 vCPUs (AMD EPYC)."]}}